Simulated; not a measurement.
{"formula": "LaVSi", "space_group": "P4/nmm", "property": "a calculation that gave no result", "of": {"calculation": "the spins' linear response", "settings": {"transition": "Néel", "functional": "r2SCAN"}}, "method": {"name": "the spins' linear response, for the crystal as relaxed in r²SCAN", "program": "dft"}, "caution": "The crystal's structure or ground state is in some doubt; see the notes after the results.", "structure": {"origin_choice": 2, "cell": {"a": 3.926, "c": 8.496}, "sites": [["La", "2c", 0.25, 0.25, 0.3381], ["V", "2a", 0.75, 0.25, 0], ["Si", "2c", 0.25, 0.25, 0.8134]], "relaxed_in": "r²SCAN", "starting_structure": "a guess, made by putting other elements into a known structure and scaling its cell"}, "ground_state": {"method": "r²SCAN", "program": "dft", "energy_above_hull_meV_per_atom": 124, "magnetic_order": "antiferromagnetic", "kind_of_order_is_decided_in_this_method": false}, "notes_on_the_results": {"notes": ["The calculation in r²SCAN gave no ordering temperature. In this calculation the moments die, so there is nothing to couple.", "The remaining notes are on the crystal's structure and ground state.", "The magnetic order is undecided, since the lowest states are too close to rank with confidence. DFT often gives a metal weak moments that the real one lacks, so this one's may not be real.", "In its magnetic order, a distortion strains the crystal by up to 0.2%, which is averaged out in the structure that is given."]}, "run_times": {"this_calculation": ["r²SCAN single point (12 atoms, 72 k-points, spin-polarised, light settings): 21 s on 4 vCPUs (AMD EPYC)."]}}